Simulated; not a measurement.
{"property": "segregation of a dopant, solute or vacancy to a planar fault", "host": "InN", "host_structure": "wurtzite", "fault": "I1 stacking fault on (0 0 0 1)", "guest": "Se on a site of N, at a charge of +1", "series": ["Guests on sites of N at the I1 stacking fault on (0 0 0 1) in wurtzite InN"], "definition": "A segregation energy is that of the cell with the guest at a site, less that with it at the reference, 12.5 Å from the fault's middle. A negative one means that the fault binds the guest. The cell has a uniform background of opposite charge, and no free carriers. The record is for this charge alone, which needn't be the stable one. The fault is polar: in r²SCAN an electron's potential energy steps by −0.099 eV across it, as the height rises towards the cation face. So a positive guest lies 0.099 eV higher anywhere above the fault, until free carriers screen the step. Its energies are shifted to count from the crystal on the other side, with the repeated cell's own field taken out. Every method takes r²SCAN's step, so they agree more than they otherwise would.", "method": "r²SCAN, with plane waves and PAW, in a fixed periodic cell of 216 sites, in which the faults lie 26 Å apart and the guest 12.3 Å from its images. The learned potential PET-MAD, which knows no charge, relaxed 24 starts, with the guest or its neighbours pushed off each site. r²SCAN relaxed every atom, from each ideal site, shaken and without symmetry. The plane waves faded out smoothly about a cutoff of 510 eV, with Gaussian smearing of 0.01 eV, and energies are taken to zero width. The k-mesh was 2×2×1, shifted off Γ. The DFT code's search for lower electronic states ran on each final structure, and included magnetic ones. HSE06 and PBEsol repeated the main sites as single points on r²SCAN's structures, at 480 and 480 eV. The structures were scaled by 0.998 for PBEsol, which brings the pure host to that functional's own volume. There is no spin–orbit coupling, and no vibration or temperature. Neighbours are listed out to 2.64 Å, or to 1.22 times the nearest one's distance if that is more.", "known_errors": "No segregation energy has been checked against a measurement. Wider or longer cells moved ten guests' energies by 0.003 eV (3%) on average, and at most by 0.019. A search with about three times the starts, and harder shakes, changed one of 32 cases drawn at random by over 0.01 eV: an interstitial H, by 0.08. None of those guests had a lone pair.", "segregation_energy_on_the_site_nearest_the_fault's_middle_eV": {"r2SCAN": -0.003, "HSE06": -0.014, "PBEsol": 0.007}, "agreement": "A method is within 0.01 of zero, so the sign is unsure. They span 0.021, or 262% of their mean size.", "lowest_site_near_the_fault": {"height_ang": -1.78, "segregation_energy_eV": {"r2SCAN": -0.041, "HSE06": -0.046, "PBEsol": -0.029}}, "sites": [{"height_ang": 1.09, "segregation_energy_eV": {"r2SCAN": -0.003, "HSE06": -0.014, "PBEsol": 0.007}, "r2SCAN": {"without_the_guest": {"stacking": "cubic", "neighbours_ang": "3 In at 2.164, 1 In at 2.176", "bader_charge_e": -1.54}, "neighbours_ang": "3 In at 2.565, 1 In at 2.598", "move_off_the_site_ang": 0.08, "bader_charge_e": -0.94, "gap_on_a_mesh_that_misses_the_band_edges_eV": 1.03}}, {"height_ang": -1.78, "segregation_energy_eV": {"r2SCAN": -0.041, "HSE06": -0.046, "PBEsol": -0.029}, "r2SCAN": {"without_the_guest": {"stacking": "hexagonal", "neighbours_ang": "3 In at 2.163, 1 In at 2.169", "bader_charge_e": -1.54}, "neighbours_ang": "3 In at 2.561, 1 In at 2.597", "move_off_the_site_ang": 0.04, "bader_charge_e": -0.94, "gap_on_a_mesh_that_misses_the_band_edges_eV": 1.04}}, {"height_ang": 3.95, "segregation_energy_eV": {"r2SCAN": 0.132}, "r2SCAN": {"without_the_guest": {"stacking": "hexagonal", "neighbours_ang": "3 In at 2.162, 1 In at 2.170", "bader_charge_e": -1.55}, "neighbours_ang": "3 In at 2.563, 1 In at 2.577", "move_off_the_site_ang": 0.03, "bader_charge_e": -0.95, "gap_on_a_mesh_that_misses_the_band_edges_eV": 1.01}}, {"height_ang": -4.65, "segregation_energy_eV": {"r2SCAN": -0.001}, "r2SCAN": {"without_the_guest": {"stacking": "hexagonal", "neighbours_ang": "3 In at 2.162, 1 In at 2.170", "bader_charge_e": -1.55}, "neighbours_ang": "3 In at 2.563, 1 In at 2.594", "move_off_the_site_ang": 0.06, "bader_charge_e": -0.95, "gap_on_a_mesh_that_misses_the_band_edges_eV": 1.06}}, {"height_ang": -10.37, "segregation_energy_eV": {"r2SCAN": 0.0}, "r2SCAN": {"without_the_guest": {"stacking": "hexagonal", "neighbours_ang": "3 In at 2.162, 1 In at 2.170", "bader_charge_e": -1.55}, "neighbours_ang": "3 In at 2.563, 1 In at 2.595", "move_off_the_site_ang": 0.06, "bader_charge_e": -0.95, "gap_on_a_mesh_that_misses_the_band_edges_eV": 1.08}}, {"height_ang": 12.54, "role": "the reference", "stands_at_eV": 0.099, "r2SCAN": {"without_the_guest": {"stacking": "hexagonal", "neighbours_ang": "3 In at 2.162, 1 In at 2.170", "bader_charge_e": -1.55}, "neighbours_ang": "3 In at 2.563, 1 In at 2.594", "move_off_the_site_ang": 0.06, "bader_charge_e": -0.95, "gap_on_a_mesh_that_misses_the_band_edges_eV": 1.06}}], "clean_fault_r2SCAN": {"energy_mJ_per_m2": 40.8, "expansion_along_the_normal_ang": 0.02, "volume_for_each_site_ang3": 15.6}, "perfect_crystal_r2SCAN": {"space_group": "P6_3mc (186)", "unstrained_cell_to_which_the_indices_refer": {"a_ang": 3.548, "b_ang": 3.548, "c_ang": 5.722, "alpha": 90.0, "beta": 90.0, "gamma": 120.0}, "bulk_modulus_at_fixed_shape_and_sites_GPa": 140, "unstrained_gap_eV": 0.08}, "structures_r2SCAN": {"about": "The atoms are those nearest the guest, in Å from it, with z along the fault's normal.", "cell_ang": [[10.643, -6.145, 0.0], [0.0, 12.289, 0.0], [-1.774, 1.024, 25.769]], "at_a_height_of_1.09_ang": ["Se 0.000 0.000 0.000", "In 0.000 -2.405 0.891", "In 2.083 1.203 0.891", "In -2.083 1.203 0.891", "In 0.000 0.000 -2.598", "N 1.826 -1.054 -2.890", "N -1.826 -1.054 -2.890", "N 0.000 2.110 -2.890", "In 0.000 0.000 3.600", "N 3.626 -0.002 0.060", "N -1.815 -3.139 0.059", "N 1.815 -3.139 0.060", "N 1.811 3.141 0.060", "N -3.626 -0.002 0.059", "N -1.811 3.141 0.059", "N 0.000 -2.090 3.002", "N -1.810 1.045 3.001", "N 1.810 1.045 3.002"], "at_the_reference": ["Se 0.000 0.000 0.000", "In -2.083 1.203 0.885", "In 0.000 -2.405 0.885", "In 2.083 1.203 0.886", "In 0.000 0.000 -2.594", "N 1.823 1.053 -2.900", "N 0.000 -2.106 -2.900", "N -1.824 1.053 -2.900", "In 0.000 0.000 3.591", "N 1.816 3.137 0.048", "N 3.624 0.005 0.048", "N -1.808 -3.141 0.048", "N 1.808 -3.141 0.048", "N -3.624 0.005 0.048", "N -1.816 3.137 0.048", "N -1.810 1.045 2.992", "N 1.809 1.045 2.993", "N 0.000 -2.089 2.993"]}, "run_times": ["r²SCAN relaxation of the perfect crystal, in the DFT code (4 atoms): 14 s on 8 vCPUs (AMD EPYC).", "r²SCAN relaxation of a fault, with single points of it and of the perfect crystal, in the DFT code, 2 runs (18 to 34 atoms): 140 to 239 s each on 16 vCPUs (AMD EPYC, Intel Xeon).", "a search of a guest's sites and forms on the learned potential PET-MAD (216 atoms): 110 s on 16 vCPUs (Intel Xeon).", "r²SCAN runs of the wide cell without a guest, in the DFT code, 2 runs (216 atoms): 63 to 761 s each on 16 vCPUs (Intel Xeon).", "r²SCAN relaxation and single point of a guest at one site, in the DFT code, 6 runs (216 atoms): 472 to 1,661 s each on 16 vCPUs (AMD EPYC, Intel Xeon).", "HSE06 single points on r²SCAN's structures, in the DFT code (216 atoms): 4,723 s on 32 vCPUs (Intel Xeon).", "PBEsol search for the perfect crystal's volume, in the DFT code (4 atoms): 5 s on 8 vCPUs (AMD EPYC).", "PBEsol single points on r²SCAN's structures, in the DFT code, 3 runs (216 atoms): 529 to 1,234 s each on 16 vCPUs (AMD EPYC, Intel Xeon)."]}